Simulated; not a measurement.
{"film": "amorphous In–Ga–Zn oxide (In:Ga:Zn = 5:1:3)", "defect": "an oxygen vacancy", "series": "Oxygen vacancies in amorphous In–Ga–Zn oxide (In:Ga:Zn = 5:1:3), from site to site", "method": "Plane-wave PAW DFT in our DFT code, at the one k-point (¼, ¼, ¼) and at the film's own fixed lattice. r²SCAN found the structures, with the middle of a smooth cutoff at 330 eV in the searches and then at 540 eV. HSE06, DD-PBE0 and HISS are single points at those structures, at 510 eV. DD-PBE0 has 1/ε∞ = 0.255 of exact exchange, by the film's calculated ε∞, and HISS is a double range-separated hybrid. An even number of electrons was relaxed without spin, and then tested for a lower magnetic state in r²SCAN, but in the hybrids only at saddles with a narrow gap. \"HSE06, relaxed\" is no single point, but has each structure converged again in HSE06. At each charge DFT relaxed starting structures about the site, and for a full shell that stayed there a learned potential proposed more. The lowest form at the site was taken, which needn't be the lowest in the cell. Where hops were searched, it then settled, step by step, into any lower minimum that it reaches with its electrons kept, either over less than 0.2 eV or, if that minimum is no hop away, by a way no higher than its lowest hop. Values are for the settled form unless they say otherwise. A vacancy lies at that O site of the perfect film which is left over when all O are matched to those by the least movement, so it can move while trapped electrons stay on some of the same metals. An ionised one often settles at another site, and its main level then includes that move. Annealing, which wasn't done, would let an ionised one find lower sites and the glass close up further about it, and so raise its levels. A hop moves an O or H by over 1.5 Å to another site, or changes what an H is bonded to. It keeps any trapped electrons at every minimum and saddle on its way, and in r²SCAN has a barrier back of at least 0.15 eV. Its barrier is r²SCAN's highest saddle over the start, with no zero-point energy or correction for images. Where it has several, those within 0.1 eV of that one were tested too, and some lower ones, as where its prefactor is large. Its rate adds the waiting time over any of them that lengthens the wait by a quarter or more in some method. An untested one may still be the slowest. A rate is along that one way, and counts no time in any minimum but the start. A hop's end may fall further. A single hop may be undone, so these aren't the activation energies of diffusion. Climbing-image nudged elastic bands (NEBs) ran towards the likeliest neighbouring minima. A saddle was sought at each hump, and any that converged was relaxed down both sides, until saddles, or NEBs with no hump, joined the two ends, or a few rounds had run. The lowest hops found are given, with each sort of end in turn. Rates are from harmonic transition-state theory with quantum modes and no thermal expansion, times Skodje and Truhlar's tunnelling factor for a parabolic barrier. A prefactor is one saddle's rate divided by exp(−barrier/kT), so it includes the zero-point energy, which the barrier leaves out. Every method's rate has r²SCAN's prefactor, in which any other mode within 15 cm⁻¹ of zero counts as 15. The modes are the whole cell's, at the lower cutoff. Structures and charges are r²SCAN's. In, Ga and Zn count as bonded to O within 2.65, 2.35 and 2.5 Å, and to H within 2.45, 2.2 and 2.25. A bond to O is broken or made if it passes that by 0.15 Å on both sides. Coordinates are in Å from the O, the vacant site, the H or the middle of two H.", "film's_making": "The film is modelled by 6 cubic, periodic and stoichiometric cells of 168 atoms, with no surface and no hydrogen of their own. A learned potential cooled each from a melt, at 10 K/ps from 1,900 to 700 K, at no pressure. 2 more of this film's cells were dropped for beginning to crystallise. r²SCAN relaxed the cells to zero pressure, though a cube keeps a shear stress of about 1 GPa, and aged them: it put a vacancy (neutral, and +2) or a proton at each O, or a hydride beside each metal atom, relaxed, undid that and relaxed again, and kept any form that was over 0.04 eV lower with no O–O or metal–metal bond. A wider search can still find lower ones. A sputtered or ALD film isn't made so, and its structure may differ.", "known_errors": "At 34 sites r²SCAN's search was repeated with twice the effort and another seed. Of their 50 lowest barriers, 37 stayed within 0.05 eV. The rest moved by a median of 24%, and three several-fold, mostly as the defect began in another form. At the full cutoff and with opposite finite differences, 12 hops' r²SCAN prefactors moved by 0.08 of a decade (root mean square; 20%), but the harmonic approximation itself wasn't tested. Converged again in cells eight times as large, in r²SCAN at the lower cutoff, 61 barriers moved by 0.10 eV (root mean square; 12% of their mean), and most where the defect rearranges the film widely. Nine more had saddles whose filled level lay over r²SCAN's conduction edge or within 0.3 eV of it, and at least four of those ionised. Even with their electrons kept at the defect, the nine fell by 25% on average (17% in HSE06 at those structures), and two by over 75%. At the same structures, 31 r²SCAN barriers differed in VASP by 0.05 eV (root mean square; 6%). Against the RPA at the same structures, 36 barriers of defects with H were on average 12% lower in r²SCAN, and 7 to 8% in HSE06 and DD-PBE0, while HISS's scattered by 12%. For 24 of bare vacancies, the root mean square difference was 5% in HSE06 and DD-PBE0, 10% in r²SCAN and 14% in HISS. ", "lab_check": "We found no measured barrier or rate that is known to be this defect's, so these values are unchecked. Models of films' anneals and transistors' drift that were built on like calculations have missed their tests against measurements.", "cell": {"atoms": "In40 Ga8 Zn24 O96", "side_Å": 12.96, "film's_density_g/cm³": 6.31}, "site": "cell 3, site 114 (In3Zn), an O that was chosen at random, apart from its cell's others", "charges": [{"charge": "+2", "start": {"vacant_O_site_in_the_perfect_film,_which_isn't_the_chosen_one": {"its_metals_(and_how_many_O_each_has)": "In at 2.07 Å (6 O), In at 2.07 Å (5 O), In at 2.12 Å (5 O)", "Bader_charge_e": -1.28, "electron's_potential_energy_over_the_mean_at_O_eV": 0.85}}, "search": "21 relaxations at neighbouring places, 52 NEBs and 53 saddles", "hops": [{"hop": "the vacancy moves", "saddles_on_the_way": 2, "film's_change": {"furthest_move": "O by 2.09 Å", "move_over_0.5_Å": "3 O, 2 Zn and 1 In", "bonds_broken": "2 In–O and 2 Zn–O", "bonds_made": "2 In–O and 2 Zn–O"}, "saddle": {"its_unstable_mode_moves_most": "O", "moving_O's_metals": "In at 1.98 Å (5 O), In at 2.01 Å (5 O)", "atoms_within_3.5_Å_of_the_moving_O_xyz": "O 0.00 0.00 0.00; In 1.42 -0.44 1.31; In -1.15 -1.01 -1.30; O -0.29 0.27 -2.84; O 1.39 1.55 2.05; In 1.59 1.16 -2.28; O -2.79 0.45 -1.11; Zn -0.39 2.41 1.94; O 0.21 -2.54 -1.84; O -2.07 1.22 2.07; O 1.59 2.68 -0.82; O 0.10 -0.74 3.16; O -1.55 2.93 0.38; In -1.91 -0.79 2.65; O 1.68 -2.56 1.41; Ga -3.03 1.50 0.44", "imaginary_wavenumber_cm⁻¹": 136}, "end": {"metals_about_the_emptied_site": "In3Zn"}, "end_over_the_start_eV": {"r²SCAN": -0.02, "HSE06": -0.08, "DD-PBE0": -0.08, "HISS": -0.19, "HSE06, relaxed": -0.04}, "barrier_eV": {"r²SCAN": 0.59, "HSE06": 0.6, "DD-PBE0": 0.6, "HISS": 0.6, "HSE06, relaxed": 0.62}, "barrier's_range_across_methods": {"eV": 0.03, "percent_of_their_mean": 4}, "zero-point_change_eV": 0.01, "rates": {"100 °C": {"prefactor_THz": 1.4, "log10_of_the_rate_per_second": {"r²SCAN": 4.1, "HSE06": 4.1, "DD-PBE0": 4.0, "HISS": 4.1, "HSE06, relaxed": 3.8}, "range_in_decades": 0.3}, "250 °C": {"prefactor_THz": 1.5, "log10_of_the_rate_per_second": {"r²SCAN": 6.5, "HSE06": 6.4, "DD-PBE0": 6.4, "HISS": 6.4, "HSE06, relaxed": 6.2}, "range_in_decades": 0.2}, "400 °C": {"prefactor_THz": 1.6, "log10_of_the_rate_per_second": {"r²SCAN": 7.8, "HSE06": 7.7, "DD-PBE0": 7.7, "HISS": 7.7, "HSE06, relaxed": 7.6}, "range_in_decades": 0.2}}}, {"hop": "the vacancy moves", "saddles_on_the_way": 1, "film's_change": {"furthest_move": "O by 2.25 Å", "move_over_0.5_Å": "4 O and 1 Zn", "bonds_broken": "2 In–O, 1 Ga–O and 2 Zn–O", "bonds_made": "3 In–O and 3 Zn–O"}, "saddle": {"its_unstable_mode_moves_most": "O", "moving_O's_metals": "Ga at 1.92 Å (5 O), In at 2.04 Å (4 O), In at 2.52 Å (6 O)", "atoms_within_3.5_Å_of_the_moving_O_xyz": "O 0.00 0.00 0.00; Ga -1.46 0.94 -0.83; In -0.70 -1.25 1.45; In 2.42 -0.69 -0.04; O -0.21 2.48 -0.49; Zn 0.98 2.12 1.01; O 1.28 -1.20 2.09; O -1.35 0.02 -2.46; O -2.95 -0.11 -0.07; O 2.05 -0.45 -2.10; In 0.22 -1.37 -2.69; O 2.66 1.09 1.04; O -1.35 -2.78 0.30; O -2.08 -0.26 2.70", "imaginary_wavenumber_cm⁻¹": 86}, "end": {"metals_about_the_emptied_site": "In2GaZn"}, "end_over_the_start_eV": {"r²SCAN": 0.73, "HSE06": 0.75, "DD-PBE0": 0.75, "HISS": 0.75, "HSE06, relaxed": 0.8}, "barrier_eV": {"r²SCAN": 0.92, "HSE06": 0.95, "DD-PBE0": 0.95, "HISS": 0.99, "HSE06, relaxed": 0.99}, "barrier's_range_across_methods": {"eV": 0.07, "percent_of_their_mean": 7}, "zero-point_change_eV": -0.01, "rates": {"100 °C": {"prefactor_THz": 5.0, "log10_of_the_rate_per_second": {"r²SCAN": 0.3, "HSE06": -0.1, "DD-PBE0": -0.2, "HISS": -0.7, "HSE06, relaxed": -0.7}, "range_in_decades": 1.0}, "250 °C": {"prefactor_THz": 5.0, "log10_of_the_rate_per_second": {"r²SCAN": 3.9, "HSE06": 3.6, "DD-PBE0": 3.5, "HISS": 3.2, "HSE06, relaxed": 3.2}, "range_in_decades": 0.7}, "400 °C": {"prefactor_THz": 5.0, "log10_of_the_rate_per_second": {"r²SCAN": 5.8, "HSE06": 5.6, "DD-PBE0": 5.6, "HISS": 5.3, "HSE06, relaxed": 5.3}, "range_in_decades": 0.5}}}, {"hop": "the vacancy moves", "saddles_on_the_way": 3, "at_the_highest": "a rearrangement on the way", "film's_change": {"furthest_move": "O by 2.32 Å", "move_over_0.5_Å": "6 O", "bonds_broken": "3 In–O and 2 Zn–O", "bonds_made": "4 In–O and 2 Zn–O"}, "saddle": {"its_unstable_mode_moves_most": "O", "moving_O's_metals": "Zn at 1.93 Å (4 O), In at 2.11 Å (6 O), In at 2.14 Å (5 O), Zn at 2.41 Å (5 O)", "atoms_within_3.5_Å_of_the_moving_O_xyz": "O 0.00 0.00 0.00; Zn 1.19 -0.61 -1.38; In -1.82 -0.84 0.66; In 0.92 1.78 0.73; Zn -0.87 1.61 -1.57; O 1.06 1.98 -1.51; O -2.55 1.11 -0.19; O -0.59 -2.02 2.00; O 0.11 -1.22 -2.99; O 2.91 1.13 0.89; O 1.83 -2.56 -0.87; In 0.88 -3.01 0.93; O -2.92 -1.22 -1.32; O -0.63 3.30 0.93", "imaginary_wavenumber_cm⁻¹": 43}, "end": {"metals_about_the_emptied_site": "In2Zn2"}, "end_over_the_start_eV": {"r²SCAN": 0.31, "HSE06": 0.29, "DD-PBE0": 0.29, "HISS": 0.23, "HSE06, relaxed": 0.34}, "barrier_eV": {"r²SCAN": 1.13, "HSE06": 1.13, "DD-PBE0": 1.13, "HISS": 1.15, "HSE06, relaxed": 1.17}, "barrier's_range_across_methods": {"eV": 0.04, "percent_of_their_mean": 4}, "zero-point_change_eV": 0.01, "other_saddles_that_slow_it": [{"over_r²SCAN's_highest_eV": {"r²SCAN": -0.07, "HSE06": -0.14, "DD-PBE0": -0.14, "HISS": -0.2}, "imaginary_wavenumber_cm⁻¹": 103, "zero-point_change_eV": 0.04, "prefactor_THz": {"100 °C": 0.29, "250 °C": 0.35, "400 °C": 0.38}}, {"over_r²SCAN's_highest_eV": {"r²SCAN": -0.09, "HSE06": -0.03, "DD-PBE0": -0.03, "HISS": 0.0}, "imaginary_wavenumber_cm⁻¹": 111, "zero-point_change_eV": 0.0, "prefactor_THz": {"100 °C": 2.4, "250 °C": 2.6, "400 °C": 2.6}}], "rates": {"100 °C": {"prefactor_THz": 2.0, "log10_of_the_rate_per_second": {"r²SCAN": -3.2, "HSE06": -3.2, "DD-PBE0": -3.2, "HISS": -3.5, "HSE06, relaxed": -3.7}, "range_in_decades": 0.5}, "250 °C": {"prefactor_THz": 2.3, "log10_of_the_rate_per_second": {"r²SCAN": 1.0, "HSE06": 1.2, "DD-PBE0": 1.2, "HISS": 1.0, "HSE06, relaxed": 0.8}, "range_in_decades": 0.4}, "400 °C": {"prefactor_THz": 2.4, "log10_of_the_rate_per_second": {"r²SCAN": 3.4, "HSE06": 3.6, "DD-PBE0": 3.6, "HISS": 3.5, "HSE06, relaxed": 3.3}, "range_in_decades": 0.3}}, "notes": ["Its rates count the other saddles given too, while the barrier and the prefactor beside them are those of r²SCAN's highest alone. A height over it is from single points at both saddles, as the search left them, with spin tested only at a narrow gap. Relaxed HSE06 takes HSE06's."]}]}, {"charge": "0", "start": {"vacant_O_site_in_the_perfect_film": {"its_metals_(and_how_many_O_each_has)": "Zn at 2.06 Å (5 O), In at 2.09 Å (5 O), In at 2.12 Å (6 O), In at 2.46 Å (5 O)", "Bader_charge_e": -1.29, "electron's_potential_energy_over_the_mean_at_O_eV": 0.09}, "trapped_electrons": {"of_the_highest_filled_level": "In with 3 O has 24% (and gains 0.77 e), In with 4 O has 11% (and gains 0.32 e)", "closest_of_those_metals": "In–In at 3.01 Å, against 3.69 in the perfect film"}}, "search": "12 relaxations at neighbouring places, 11 NEBs and 15 saddles", "ionising": "It can give electrons to the conduction band. In r²SCAN the lowest such way found has its top 0.05 eV over the start. That is only an upper bound, and has no rate, since the band lies well over its true edge at this k-point. That way is lower than any hop that was found at this charge, so in r²SCAN it would probably ionise first.", "hops": [{"hop": "the vacancy moves", "saddles_on_the_way": 1, "film's_change": {"furthest_move": "O by 3.46 Å", "move_over_0.5_Å": "3 O and 1 In", "bonds_broken": "3 In–O and 1 Zn–O", "bonds_made": "4 In–O and 1 Ga–O"}, "saddle": {"its_unstable_mode_moves_most": "O", "moving_O's_metals": "Zn at 1.98 Å (4 O), Zn at 2.14 Å (4 O), In at 2.26 Å (4 O), In at 2.60 Å (6 O)", "atoms_within_3.5_Å_of_the_moving_O_xyz": "O 0.00 0.00 0.00; Zn -0.75 -1.33 -1.25; Zn -0.14 -0.42 2.10; In 1.91 -0.21 -1.18; In -1.70 1.91 0.48; O 1.02 -2.22 -1.18; O -1.37 1.14 2.38; O 0.19 2.84 0.87; In 0.83 -2.87 0.98; O -3.13 0.37 -0.16; O 1.31 0.78 2.80; O 3.12 -0.80 0.38; In 0.31 2.53 -2.03; O -1.75 2.44 -1.57; O -1.67 -0.75 -2.86", "imaginary_wavenumber_cm⁻¹": 197}, "end": {"trapped_electrons": {"of_the_highest_filled_level": "Zn with 3 O has 21% (and gains 0.43 e), In with 4 O has 20% (and gains 0.66 e)", "closest_of_those_metals": "Zn–In at 2.64 Å, against 3.17 in the perfect film"}, "metals_about_the_emptied_site": "In2Zn2"}, "end_over_the_start_eV": {"r²SCAN": 0.0, "HSE06": 0.02, "DD-PBE0": 0.01, "HISS": -0.01, "HSE06, relaxed": 0.02}, "barrier_eV": {"r²SCAN": 2.08, "HSE06": 2.37, "DD-PBE0": 2.43, "HISS": 2.78, "HSE06, relaxed": 2.35}, "barrier's_range_across_methods": {"eV": 0.7, "percent_of_their_mean": 29}, "zero-point_change_eV": -0.05, "rates": {"100 °C": {"prefactor_THz": 91.0, "log10_of_the_rate_per_second": {"HSE06": -18.0, "DD-PBE0": -18.8, "HISS": -23.6, "HSE06, relaxed": -17.8}, "range_in_decades": 5.8}, "250 °C": {"prefactor_THz": 76.0, "log10_of_the_rate_per_second": {"HSE06": -8.9, "DD-PBE0": -9.5, "HISS": -12.9, "HSE06, relaxed": -8.8}, "range_in_decades": 4.2}, "400 °C": {"prefactor_THz": 70.0, "log10_of_the_rate_per_second": {"HSE06": -3.9, "DD-PBE0": -4.3, "HISS": -7.0, "HSE06, relaxed": -3.7}, "range_in_decades": 3.2}}, "notes": ["At the saddle, in r²SCAN, the highest filled level lies over the conduction edge or within 0.3 eV of it, so in a larger cell the band may take its electrons.", "At the saddle, in DD-PBE0 and HISS, two electrons are unpaired, though the structure was found without spin."]}]}], "note_on_the_runs": "A run of rough relaxations has up to four, with the time of all and the steps of the longest.", "run_times": ["rough r²SCAN relaxations of a search, in our DFT code, 10 runs (167 atoms): 111 to 736 s each on 8 vCPUs (AMD EPYC, Intel Xeon).", "rough r²SCAN bands, with their saddles and descents, in our DFT code, 63 runs (167 atoms): 81 to 1,466 s each on 8 vCPUs (AMD EPYC, Intel Xeon).", "r²SCAN saddle search and single point, in our DFT code, 5 runs (167 atoms): 196 to 384 s each on 8 vCPUs (AMD EPYC).", "single points in HSE06, DD-PBE0, HISS, with the search for lower states, in our DFT code (167 atoms): 41 s on one H100.", "HSE06 saddle search and single point, in our DFT code, 4 runs (167 atoms): 27 to 30 s each on one H200.", "r²SCAN relaxation and single point, in our DFT code, 4 runs (167 atoms): 171 to 233 s each on 8 vCPUs (AMD EPYC).", "single points in HSE06, DD-PBE0, HISS, with the search for lower states, in our DFT code, 7 runs (167 atoms): 36 to 281 s each on one H200.", "HSE06 relaxation and single point, in our DFT code, 4 runs (167 atoms): 20 to 26 s each on one H200.", "the whole cell's rough r²SCAN force constants, by finite differences, in our DFT code, 6 runs (167 atoms): 153 to 181 s each on one H200.", "the whole cell's rough r²SCAN force constants, by finite differences, in our DFT code, 2 runs (167 atoms): 198 to 269 s each on one H100.", "single points in r²SCAN, HSE06, DD-PBE0, HISS, with the search for lower states, in our DFT code, 3 runs (167 atoms): 49 to 64 s each on one H100."]}